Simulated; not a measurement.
{"formula": "Gd4CoCl5", "space_group": "C2/m", "property": "band gap", "method": {"name": "HSE06, without phonons or spin–orbit coupling", "program": "dft", "known_error": "In our tests on 44 magnetic insulators of 3d metals, HSE06 missed the measured gap, mostly an edge of absorption, by 0.7 eV on average, and was usually too wide."}, "notes": ["Whether the gap is direct is judged in the zone of the magnetic cell, which is twice as large as the crystal's primitive cell and folds its bands.", "HSE06 can hold up moments and open a false gap in a compound that is really a metal, as many with one d electron or a mixed valence are.", "HSE06 with spin–orbit coupling isn't set up here for magnets.", "The remaining notes are on the crystal's structure and ground state.", "r²SCAN+rVV10 can choose the wrong magnetic order, or give one to a crystal that really has none."], "caution": "The crystal's structure or ground state is in some doubt; see the notes after the results.", "structure": {"cell": {"a": 17.311, "b": 3.932, "c": 8.164, "beta": 106.6}, "sites": [["Gd", "4i", 0.1506, 0, 0.0866], ["Gd", "4i", 0.4955, 0, 0.7664], ["Co", "2a", 0, 0, 0], ["Cl", "2c", 0, 0, 0.5], ["Cl", "4i", 0.3249, 0, 0.6632], ["Cl", "4i", 0.3293, 0, 0.1508]], "relaxed_in": "r²SCAN+rVV10", "starting_structure": "a guess, made by putting other elements into a known structure and scaling its cell"}, "values": {"band_gap_eV": 0.57, "gap_type": "indirect, but nearly direct", "least_direct_gap_eV": 0.59, "band_gap_with_spin_orbit_eV": null}, "ground_state": {"method": "r²SCAN+rVV10", "program": "dft", "energy_above_hull_meV_per_atom": 0, "band_gap_eV": 0.2, "magnetic_order": "antiferromagnetic"}, "notes_on_the_results": {"notes": ["The remaining notes are on the crystal's structure and ground state.", "In its magnetic order, a distortion strains the crystal by up to 1.0% and shifts atoms by up to 0.09 Å, which is averaged out in the structure that is given."]}, "run_times": {"this_property": ["HSE06 single point with band energies, 3 runs (20 atoms, 18 k-points, bands at 7 k-points, spin-polarised): 2.0 to 2.8 min each on 32 vCPUs (Intel Xeon), summing to 7.0 min.", "PBEsol+U single point, 4 runs (20 atoms, 8 k-points, spin-polarised): 31 to 49 s each on 4 vCPUs (Intel Xeon), summing to 2.8 min.", "PBEsol+U search for the lowest filling of the orbitals (20 atoms, 8 k-points, spin-polarised, light settings): 3.7 min on 4 vCPUs (Intel Xeon).", "PBEsol+U single point, 2 runs (20 atoms, 8 k-points, spin-polarised): 53 to 71 s each on 4 vCPUs (Intel Xeon).", "Together these used 4.3 vCPU-hours."]}}